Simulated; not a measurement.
{"film": "amorphous In–Ga oxide (In:Ga = 1:2)", "defect": "an added O₂ molecule", "series": "O₂ molecules in amorphous In–Ga oxide (In:Ga = 1:2), from site to site", "method": "Plane-wave PAW DFT in our DFT code, at the one k-point (¼, ¼, ¼) and at the film's own fixed lattice. r²SCAN found the structures, with the middle of a smooth cutoff at 330 eV in the searches and then at 540 eV. HSE06, DD-PBE0 and HISS are single points at those structures, at 510 eV. DD-PBE0 has 1/ε∞ = 0.284 of exact exchange, by the film's calculated ε∞, and HISS is a double range-separated hybrid. An even number of electrons was relaxed without spin, and then tested for a lower magnetic state in r²SCAN, but not in the hybrids. \"HSE06, relaxed\" is no single point, but has each structure converged again in HSE06. At each charge DFT relaxed starting structures about the site. Where a first round of those gave a form of the wanted sort, with an even number of electrons, a learned potential proposed more. The lowest form of that sort was taken, which needn't be the lowest in the cell. Where hops were searched, it then settled, step by step, into any lower minimum that it reaches with its charge kept, either over less than 0.2 eV or, if that minimum is no hop away, by a way no higher than its lowest hop. The film wasn't annealed about it. The two added O stay bonded: as a molecule at 0, a superoxide at −1 and a peroxide at −2. Unlike other even forms, the molecule was relaxed with spin, as a triplet, and has to keep at least 1.4 of its spin of 2 on its own atoms. Two separate added O may lie lower, and so may the charge −4, as two oxide ions. The first starts lay within about 3.5 Å of the chosen O, and were followed wherever they relaxed to. No dispersion correction was added, which would lower a molecule's energy in the film. Its turning and rattling are treated as harmonic vibrations, which is crude in a wide void. A hop moves the defect by over 1.5 Å, or changes which anions are bonded to each other. It keeps its charge all the way, and in r²SCAN has a barrier back of at least 0.15 eV. Ways on which the charge leaves for a band weren't aimed at, and don't count. A hop may only cross the void that it's in, and leaving that can take several times as much, so the lowest doesn't show how mobile it is. It starts beside its cell's widest void, so the barriers to leaving that are probably higher than those between narrower places. Only the triplet's moves to other voids were aimed at, and at most sites only to those in which the molecule has at least 1.6 of its spin. That shuts out narrow voids, and any where it shares its spin with the film's O. A way counts if it keeps 1.4 at every minimum, though it may have less at a saddle. Splitting, or bonding to the film's O as a singlet, may be easier. A hop's barrier is r²SCAN's highest saddle over the start, with no zero-point energy or correction for images. Where it has several, those within 0.1 eV of that one were tested too, and some lower ones, as where its prefactor is large. Its rate adds the waiting time over any of them that lengthens the wait by a quarter or more in some method. An untested one may still be the slowest. A rate is along that one way, and counts no time in any minimum but the start. A hop's end may fall further. A single hop may be undone, so these aren't the activation energies of diffusion. Climbing-image nudged elastic bands (NEBs) ran towards the likeliest neighbouring minima. A saddle was sought at each hump, and any that converged was relaxed down both sides, until saddles, or NEBs with no hump, joined the two ends, or a few rounds had run. The lowest hops found are given, with each sort of end in turn. Rates are from harmonic transition-state theory with quantum modes and no thermal expansion, times Skodje and Truhlar's tunnelling factor for a parabolic barrier. A prefactor is one saddle's rate divided by exp(−barrier/kT), so it includes the zero-point energy, which the barrier leaves out. Every method's rate has r²SCAN's prefactor, in which any other mode within 15 cm⁻¹ of zero counts as 15. The modes are the whole cell's, at the lower cutoff. Structures and charges are r²SCAN's. A way that was still unjoined after a few rounds of NEBs was dropped, unless those put it under every joined hop, in which case more were run. In, Ga and Zn count as bonded to O, F or N within 2.65, 2.35 and 2.5 Å, and to Cl within 0.35 more. Two anions are bonded within 2.1 Å, or 2.3 with Cl. A metal's count of O leaves out an added O₂. Its bond to O is broken or made if it passes that length by 0.15 Å on both sides.", "film's_making": "The film is modelled by 8 cubic, periodic and stoichiometric cells of 180 atoms, with no surface and no hydrogen of their own. A learned potential cooled each from a melt, at 10 K/ps from 1,900 to 700 K, at no pressure. r²SCAN relaxed the cells to zero pressure, though a cube keeps a shear stress of about 1 GPa, and aged them: it put a vacancy (neutral, and +2) or a proton at each O, or a hydride beside each metal atom, relaxed, undid that and relaxed again, and kept any form that was over 0.04 eV lower with no O–O or metal–metal bond. A wider search can still find lower ones. A sputtered or ALD film isn't made so, and its structure may differ.", "known_errors": "At 14 sites of seven such defects in two compositions, r²SCAN's search was repeated with about twice the starts and paths. Two, of F and Cl in an O's place, found lower starts and hadn't ended. Of the others' 14 lowest barriers, eight stayed within 0.05 eV, and six fell, by 3 to 23%, so a lower hop is often missed. Converged again in cells four times as large, in r²SCAN at the lower cutoff, 13 barriers moved by 0.06 eV (root mean square; 4% of their mean), and one of them by about 20%. Another, which moves 26 atoms, didn't converge there. At the same structures, 94 r²SCAN barriers, none of them O₂'s, differed in VASP by 0.05 eV (root mean square; 4% of their mean), and the oxide ion's by 9%. Against the RPA at the same structures, 131 barriers of F, Cl, N₂ and the oxide ion differed by 8% in r²SCAN, 4% in HSE06, 5% in DD-PBE0 and 14% in HISS (root mean squares, over their mean of 1.3 eV). These defects' prefactors weren't tested, and nor was the harmonic approximation.", "lab_check": "We know of no measured barrier or rate that is surely this defect's, so these values are unchecked.", "cell": {"atoms": "In24 Ga48 O108", "side_Å": 13.11, "film's_density_g/cm³": 5.82}, "site": "cell 7, site 155, an O that was chosen beside its cell's widest void", "charges": [{"charge": "0", "start": {"it_is": "a triplet O₂ molecule", "bonds": ["O–O at 1.213 Å"], "its_anions": [{"atom": "O", "its_metals_(and_how_many_O_each_has)": "none", "Bader_charge_e": -0.03, "spin": 0.94}, {"atom": "O", "its_metals_(and_how_many_O_each_has)": "none", "Bader_charge_e": -0.1, "spin": 0.88}]}, "other_charges'_lowest_forms,_with_electrons_at_the_conduction_edge": {"−1": {"away_Å": 0.4, "over_this_start,_with_that_move_but_no_barrier_eV": {"r²SCAN": -0.43, "HSE06": -0.6, "DD-PBE0": -1.0, "HISS": -0.89, "HSE06, relaxed": -0.63}}, "−2": {"away_Å": 0.5, "over_this_start,_with_that_move_but_no_barrier_eV": {"r²SCAN": -0.74, "HSE06": -1.21, "DD-PBE0": -2.09, "HISS": -2.15, "HSE06, relaxed": -1.28}}}, "search": "12 relaxations at neighbouring places, 13 NEBs and 10 saddles, some of which may be the same", "hops": [{"hop": "O₂ moves to another place", "its_move_Å": 4.04, "saddles_on_the_way": 2, "film's_change": {"furthest_move": "O by 4.09 Å", "move_over_0.5_Å": "9 O", "bonds_broken": "2 In–O and 2 Ga–O", "bonds_made": "1 In–O and 3 Ga–O"}, "saddle": {"its_unstable_mode_moves_most": "O", "bonds": ["O–O at 1.237 Å"], "its_anions": [{"atom": "O", "its_metals_(and_how_many_O_each_has)": "none", "Bader_charge_e": -0.15, "spin": 0.8}, {"atom": "O", "its_metals_(and_how_many_O_each_has)": "none", "Bader_charge_e": -0.06, "spin": 0.91}], "atoms_within_3.5_Å_of_the_moving_O_xyz": "O 0.00 0.00 0.00; O -0.58 -1.04 0.34; O 1.08 0.18 1.95; Ga -1.33 -0.75 -1.95; O -2.22 0.87 -1.01; O 0.14 -1.80 -1.99; In -2.08 1.69 0.97; Ga -0.25 -0.75 2.86; O -1.81 0.13 2.38; O 2.30 1.58 -1.54; Ga 1.52 -2.58 -1.17; O 2.83 -1.56 -0.28; Ga 2.81 -0.64 1.50", "imaginary_wavenumber_cm⁻¹": 66}, "end": {"it_is": "a triplet O₂ molecule", "bonds": ["O–O at 1.205 Å"], "its_anions": [{"atom": "O", "its_metals_(and_how_many_O_each_has)": "none", "Bader_charge_e": 0.01, "spin": 0.98}, {"atom": "O", "its_metals_(and_how_many_O_each_has)": "none", "Bader_charge_e": -0.1, "spin": 0.86}]}, "end_over_the_start_eV": {"r²SCAN": 0.34, "HSE06": 0.28, "DD-PBE0": 0.27, "HISS": 0.26, "HSE06, relaxed": 0.27}, "barrier_eV": {"r²SCAN": 0.99, "HSE06": 1.04, "DD-PBE0": 1.06, "HISS": 1.15, "HSE06, relaxed": 1.02}, "barrier's_range_across_methods": {"eV": 0.17, "percent_of_their_mean": 16}, "zero-point_change_eV": 0.0, "rates": {"100 °C": {"prefactor_THz": 2.4, "log10_of_the_rate_per_second": {"r²SCAN": -1.0, "HSE06": -1.7, "DD-PBE0": -1.9, "HISS": -3.2, "HSE06, relaxed": -1.4}, "range_in_decades": 2.3}, "250 °C": {"prefactor_THz": 2.3, "log10_of_the_rate_per_second": {"r²SCAN": 2.8, "HSE06": 2.3, "DD-PBE0": 2.2, "HISS": 1.2, "HSE06, relaxed": 2.5}, "range_in_decades": 1.6}, "400 °C": {"prefactor_THz": 2.3, "log10_of_the_rate_per_second": {"r²SCAN": 5.0, "HSE06": 4.6, "DD-PBE0": 4.4, "HISS": 3.7, "HSE06, relaxed": 4.7}, "range_in_decades": 1.2}}}], "barriers_of_the_other_hops_that_were_found,_in_r²SCAN_at_the_lower_cutoff_eV": [1.49], "notes": ["In r²SCAN, HSE06, DD-PBE0, HISS and relaxed HSE06, another charge's lowest form lies under the top of every hop that was found, so it may sooner change its charge in a film that has free electrons. Doing so in place may take more."]}], "note_on_the_runs": "A run of rough relaxations has up to four, with the time of all and the steps of the longest.", "run_times": ["rough r²SCAN relaxations of a search, in our DFT code, 3 runs (182 atoms): 1,096 to 1,515 s each on 8 vCPUs (AMD EPYC, AMD EPYC 9755).", "rough r²SCAN bands, with their saddles and descents, in our DFT code, 13 runs (182 atoms): 579 to 5,223 s each on 8 vCPUs (AMD EPYC, AMD EPYC 9755, Intel Xeon).", "r²SCAN saddle search and single point, in our DFT code (182 atoms): 957 s on 16 vCPUs (Intel Xeon 6975P-C).", "single points in HSE06, DD-PBE0, HISS, with the search for lower states, in our DFT code, 2 runs (182 atoms): 170 to 204 s each on one H100.", "HSE06 saddle search and single point, in our DFT code (182 atoms): 118 s on one H100.", "r²SCAN relaxation and single point, in our DFT code (182 atoms): 362 s on 16 vCPUs (Intel Xeon).", "HSE06 relaxation and single point, in our DFT code (182 atoms): 91 s on one H100.", "the whole cell's rough r²SCAN force constants, by finite differences, in our DFT code, 2 runs (182 atoms): 345 to 363 s each on one H100."]}